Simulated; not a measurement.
{"series": "Wet etching by HF₂⁻, with 3 further water molecules: Si–SiH₃, with F or SiH₃ on the centre", "what_changes": "the number of SiH₃ groups on the centre", "about": "These values are gathered from the members' own records, and the series may have further members that aren't given here. A pair of members is compared in the methods that have both. The methods disagree on it if two put it in opposite orders, each by more than any stated margin, and it's otherwise too close to tell if one is within that margin. Signs are counted likewise. A percentage is null where the mean size is within the margin. Agreement between methods doesn't show that they're right.", "quantities": [{"quantity": "the free-energy barrier at 25 °C, in kJ/mol, as the largest rise from the separate reactants, their complex or an intermediate", "methods_and_checks": ["Each cluster is a free molecule, whose name gives the bond that breaks after a dash, or as atoms 1 and 2 of its SMILES, and one step's rate isn't a film's etch rate. The functionals' values are def2-TZVPD single points by PySCF 2.15.1, in SMD water unless another continuum is named, on B3LYP-D4's structures, which a learned potential proposed, and with B3LYP-D4's vibrations. Any CCSD(T) is Psi4 1.11's DLPNO, with MP2's correction to the basis limit and ωB97M-V's solvation. The separate reactants are the cluster alone, and the etchant with its waters, each at 1 mol/L but for water, which is pure. Every method's barrier is along the path whose top is the lowest found by ωB97M-V, though it may start from a minimum beside that path, and every method's highest free energy is on that same path, which needn't be the lowest by the other methods. These calculations missed their check against measurements. ωB97M-V's barriers are 13 kJ/mol (17%) off on average for molecules in water, and order 49 of 53 clearly different pairs rightly, but its differences are about as far off as the measured ones are large. Against films' etch rates it's 27 kJ/mol (30%) off for Si, Ge and their compounds, and 44 (54%) too low for metals' oxides. It orders only 24 of 35 clear pairs of films rightly, and wrongly makes nitride faster than silica in dilute HF, and Ge slower than Si in H₂O₂."], "members": [{"member": "SiF₃–SiH₃", "note": "Associative.", "ωB97M-V": 58.4, "PBE0-D3(BJ)": 63.3, "r²SCAN-D4": 52.2, "LC-ωPBE-D3(BJ)": 77.1, "CCSD(T)": 69.9, "ωB97M-V in C-PCM": 64.1}, {"member": "Si(SiH₃)F₂–SiH₃", "note": "Associative. Its record lists a doubt.", "ωB97M-V": 63.3, "PBE0-D3(BJ)": 74.6, "r²SCAN-D4": 61.3, "LC-ωPBE-D3(BJ)": 94.0, "CCSD(T)": 85.3, "ωB97M-V in C-PCM": 70.3}, {"member": "Si(SiH₃)₂F–SiH₃", "note": "Associative. Its record lists a doubt.", "ωB97M-V": 82.7, "PBE0-D3(BJ)": 93.5, "r²SCAN-D4": 80.4, "LC-ωPBE-D3(BJ)": 105.9, "CCSD(T)": 103.7, "ωB97M-V in C-PCM": 80.7}, {"member": "Si(SiH₃)₃–SiH₃", "note": "Associative.", "ωB97M-V": 139.7, "PBE0-D3(BJ)": 151.3, "r²SCAN-D4": 143.1, "LC-ωPBE-D3(BJ)": 161.3, "ωB97M-V in C-PCM": 141.4}], "agreement": {"margin": 4.0, "all methods": {"on_each_member's_sign": {"agree": 4, "disagree": 0}, "on_each_pair's_order": {"agree": 6, "disagree": 0}}, "PBE0-D3(BJ) against ωB97M-V": {"on_each_member's_sign": {"agree": 4, "disagree": 0}, "on_each_pair's_order": {"agree": 6, "disagree": 0}, "mean_difference": 9.65, "mean_absolute_difference_as_percent_of_the_mean_size": 11.2, "mean_absolute_difference_in_changes_between_members_as_percent_of_their_mean_size": 7.8}, "r²SCAN-D4 against ωB97M-V": {"on_each_member's_sign": {"agree": 4, "disagree": 0}, "on_each_pair's_order": {"agree": 6, "disagree": 0}, "mean_difference": -1.77, "mean_absolute_difference_as_percent_of_the_mean_size": 4.0, "mean_absolute_difference_in_changes_between_members_as_percent_of_their_mean_size": 11.1}, "LC-ωPBE-D3(BJ) against ωB97M-V": {"on_each_member's_sign": {"agree": 4, "disagree": 0}, "on_each_pair's_order": {"agree": 6, "disagree": 0}, "mean_difference": 23.6, "mean_absolute_difference_as_percent_of_the_mean_size": 27.4, "mean_absolute_difference_in_changes_between_members_as_percent_of_their_mean_size": 14.3}, "ωB97M-V in C-PCM against ωB97M-V": {"on_each_member's_sign": {"agree": 4, "disagree": 0}, "on_each_pair's_order": {"agree": 6, "disagree": 0}, "mean_difference": 3.1, "mean_absolute_difference_as_percent_of_the_mean_size": 4.8, "mean_absolute_difference_in_changes_between_members_as_percent_of_their_mean_size": 11.8}, "CCSD(T) against ωB97M-V": {"on_each_member's_sign": {"agree": 3, "disagree": 0}, "on_each_pair's_order": {"agree": 3, "disagree": 0}, "mean_difference": 18.2, "mean_absolute_difference_as_percent_of_the_mean_size": 26.7, "mean_absolute_difference_in_changes_between_members_as_percent_of_their_mean_size": 43.2}}}, {"quantity": "the path's highest free energy above the separate reactants at 25 °C, in kJ/mol", "methods_and_checks": ["Each cluster is a free molecule, whose name gives the bond that breaks after a dash, or as atoms 1 and 2 of its SMILES, and one step's rate isn't a film's etch rate. The functionals' values are def2-TZVPD single points by PySCF 2.15.1, in SMD water unless another continuum is named, on B3LYP-D4's structures, which a learned potential proposed, and with B3LYP-D4's vibrations. Any CCSD(T) is Psi4 1.11's DLPNO, with MP2's correction to the basis limit and ωB97M-V's solvation. The separate reactants are the cluster alone, and the etchant with its waters, each at 1 mol/L but for water, which is pure. Every method's barrier is along the path whose top is the lowest found by ωB97M-V, though it may start from a minimum beside that path, and every method's highest free energy is on that same path, which needn't be the lowest by the other methods. These calculations missed their check against measurements. ωB97M-V's barriers are 13 kJ/mol (17%) off on average for molecules in water, and order 49 of 53 clearly different pairs rightly, but its differences are about as far off as the measured ones are large. Against films' etch rates it's 27 kJ/mol (30%) off for Si, Ge and their compounds, and 44 (54%) too low for metals' oxides. It orders only 24 of 35 clear pairs of films rightly, and wrongly makes nitride faster than silica in dilute HF, and Ge slower than Si in H₂O₂."], "members": [{"member": "SiF₃–SiH₃", "ωB97M-V": 53.0, "PBE0-D3(BJ)": 60.3, "r²SCAN-D4": 39.6, "LC-ωPBE-D3(BJ)": 77.1, "CCSD(T)": 69.9, "ωB97M-V in C-PCM": 57.6}, {"member": "Si(SiH₃)F₂–SiH₃", "ωB97M-V": 63.3, "PBE0-D3(BJ)": 74.6, "r²SCAN-D4": 61.3, "LC-ωPBE-D3(BJ)": 94.0, "CCSD(T)": 85.3, "ωB97M-V in C-PCM": 70.3}, {"member": "Si(SiH₃)₂F–SiH₃", "ωB97M-V": 82.7, "PBE0-D3(BJ)": 93.5, "r²SCAN-D4": 80.4, "LC-ωPBE-D3(BJ)": 105.9, "CCSD(T)": 103.7, "ωB97M-V in C-PCM": 80.7}, {"member": "Si(SiH₃)₃–SiH₃", "ωB97M-V": 139.7, "PBE0-D3(BJ)": 151.3, "r²SCAN-D4": 143.1, "LC-ωPBE-D3(BJ)": 161.3, "ωB97M-V in C-PCM": 141.4}], "agreement": {"margin": 4.0, "all methods": {"on_each_member's_sign": {"agree": 4, "disagree": 0}, "on_each_pair's_order": {"agree": 6, "disagree": 0}}, "PBE0-D3(BJ) against ωB97M-V": {"on_each_member's_sign": {"agree": 4, "disagree": 0}, "on_each_pair's_order": {"agree": 6, "disagree": 0}, "mean_difference": 10.3, "mean_absolute_difference_as_percent_of_the_mean_size": 12.1, "mean_absolute_difference_in_changes_between_members_as_percent_of_their_mean_size": 4.8}, "r²SCAN-D4 against ωB97M-V": {"on_each_member's_sign": {"agree": 4, "disagree": 0}, "on_each_pair's_order": {"agree": 6, "disagree": 0}, "mean_difference": -3.57, "mean_absolute_difference_as_percent_of_the_mean_size": 6.2, "mean_absolute_difference_in_changes_between_members_as_percent_of_their_mean_size": 18.1}, "LC-ωPBE-D3(BJ) against ωB97M-V": {"on_each_member's_sign": {"agree": 4, "disagree": 0}, "on_each_pair's_order": {"agree": 6, "disagree": 0}, "mean_difference": 24.9, "mean_absolute_difference_as_percent_of_the_mean_size": 29.4, "mean_absolute_difference_in_changes_between_members_as_percent_of_their_mean_size": 10.1}, "ωB97M-V in C-PCM against ωB97M-V": {"on_each_member's_sign": {"agree": 4, "disagree": 0}, "on_each_pair's_order": {"agree": 6, "disagree": 0}, "mean_difference": 2.83, "mean_absolute_difference_as_percent_of_the_mean_size": 4.5, "mean_absolute_difference_in_changes_between_members_as_percent_of_their_mean_size": 10.7}, "CCSD(T) against ωB97M-V": {"on_each_member's_sign": {"agree": 3, "disagree": 0}, "on_each_pair's_order": {"agree": 3, "disagree": 0}, "mean_difference": 20.0, "mean_absolute_difference_as_percent_of_the_mean_size": 30.1, "mean_absolute_difference_in_changes_between_members_as_percent_of_their_mean_size": 17.2}}}]}